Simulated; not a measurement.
{"formula": "Lu4Zr3O12", "space_group": "P1", "property": "Raman spectrum", "method": {"name": "harmonic modes at Γ, from force constants, Born charges and Raman tensors by perturbation theory in r²SCAN, with Placzek's formula for a powder's areas at 532 nm and 300 K, off resonance", "program": "The DFT code, with our own scripts for the modes, their symmetries and their areas", "known_error": "In our tests on 40 insulators, half of 110 measured Raman lines were met within 1.4%, and nine in ten within 7%; the line of largest area was the one that is measured strongest in 8 of 10 crystals (whose spectra we took from memory), and no efficiency was set against a measured one."}, "notes": ["Strongest means of largest area. Widths aren't calculated, and a narrow line may stand taller.", "Only a few kinds of bond are examined in naming a mode's motion, so it may also stretch others.", "Polar modes are given at their transverse frequencies, with only the Raman area that is scattered within about 15 cm⁻¹ of those. Their longitudinal and oblique waves scatter at other frequencies, and are left out of the lines, the total and the shares.", "Stability away from Γ wasn't calculated.", "The remaining notes are on the crystal's structure and ground state.", "The gap in r²SCAN is typically 20 to 30% too narrow, by our tests."], "caution": "Some of these results are doubtful; see the notes after them.", "values": {"lines_allowed_by_symmetry": 54, "strongest_line_cm-1": 464, "strongest_line_percent_of_area": 9, "strongest_line_efficiency_1e-9_per_cm_per_sr": 35, "total_efficiency_1e-9_per_cm_per_sr": 400, "lines": [{"frequency_cm-1": 92, "symmetry": "A", "area_percent_of_strongest": 18, "kinetic_energy_and_motion": "Lu 73%, Zr 17%"}, {"frequency_cm-1": 94, "symmetry": "A", "area_percent_of_strongest": 3, "kinetic_energy_and_motion": "Lu 91%"}, {"frequency_cm-1": 103, "symmetry": "A", "area_percent_of_strongest": 4, "kinetic_energy_and_motion": "Lu 85%"}, {"frequency_cm-1": 112, "symmetry": "A", "area_percent_of_strongest": 17, "kinetic_energy_and_motion": "Lu 70%, Zr 18%"}, {"frequency_cm-1": 118, "symmetry": "A", "area_percent_of_strongest": 5, "kinetic_energy_and_motion": "Lu 76%, Zr 16%"}, {"frequency_cm-1": 125, "symmetry": "A", "area_percent_of_strongest": 23, "kinetic_energy_and_motion": "Lu 59%, Zr 32%"}, {"frequency_cm-1": 128, "symmetry": "A", "area_percent_of_strongest": 13, "kinetic_energy_and_motion": "Lu 64%, Zr 28%"}, {"frequency_cm-1": 149, "symmetry": "A", "area_percent_of_strongest": 22, "kinetic_energy_and_motion": "Lu 62%, O 28%"}, {"frequency_cm-1": 151, "symmetry": "A", "area_percent_of_strongest": 23, "kinetic_energy_and_motion": "Lu 73%, O 24%"}, {"frequency_cm-1": 156, "symmetry": "A", "area_percent_of_strongest": 22, "kinetic_energy_and_motion": "Lu 60%, Zr 21%, O 19%"}, {"frequency_cm-1": 160, "symmetry": "A", "area_percent_of_strongest": 4, "kinetic_energy_and_motion": "Lu 65%, Zr 20%"}, {"frequency_cm-1": 174, "symmetry": "A", "area_percent_of_strongest": 6, "kinetic_energy_and_motion": "Zr 48%, Lu 29%, O 23%"}, {"frequency_cm-1": 180, "symmetry": "A", "area_percent_of_strongest": 9, "kinetic_energy_and_motion": "O 46%, Zr 38%, Lu 16%"}, {"frequency_cm-1": 184, "symmetry": "A", "area_percent_of_strongest": 8, "kinetic_energy_and_motion": "Zr 45%, Lu 34%, O 21%"}, {"frequency_cm-1": 193, "symmetry": "A", "area_percent_of_strongest": 6, "kinetic_energy_and_motion": "Zr 59%, Lu 28%"}, {"frequency_cm-1": 219, "symmetry": "A", "area_percent_of_strongest": 16, "kinetic_energy_and_motion": "Zr 45%, Lu 29%, O 26%"}, {"frequency_cm-1": 220, "symmetry": "A", "area_percent_of_strongest": 10, "kinetic_energy_and_motion": "Zr 63%, O 19%, Lu 18%"}, {"frequency_cm-1": 235, "symmetry": "A", "area_percent_of_strongest": 15, "kinetic_energy_and_motion": "Zr 58%, O 28%"}, {"frequency_cm-1": 257, "symmetry": "A", "area_percent_of_strongest": 8, "kinetic_energy_and_motion": "O 59%, Zr 33%"}, {"frequency_cm-1": 275, "symmetry": "A", "area_percent_of_strongest": 40, "kinetic_energy_and_motion": "O 57%, Zr 34%"}, {"frequency_cm-1": 290, "symmetry": "A", "area_percent_of_strongest": 20, "kinetic_energy_and_motion": "O 72%, Zr 20%; stretches Lu–O"}, {"frequency_cm-1": 291, "symmetry": "A", "area_percent_of_strongest": 29, "kinetic_energy_and_motion": "O 75%, Zr 17%; stretches Lu–O"}, {"frequency_cm-1": 299, "symmetry": "A", "area_percent_of_strongest": 6, "kinetic_energy_and_motion": "Zr 62%, O 34%"}, {"frequency_cm-1": 319, "symmetry": "A", "area_percent_of_strongest": 10, "kinetic_energy_and_motion": "O 90%"}, {"frequency_cm-1": 326, "symmetry": "A", "area_percent_of_strongest": 25, "kinetic_energy_and_motion": "O 90%"}, {"frequency_cm-1": 332, "symmetry": "A", "area_percent_of_strongest": 22, "kinetic_energy_and_motion": "O 88%; stretches Lu–O"}, {"frequency_cm-1": 336, "symmetry": "A", "area_percent_of_strongest": 14, "kinetic_energy_and_motion": "O 93%"}, {"frequency_cm-1": 351, "symmetry": "A", "area_percent_of_strongest": 7, "kinetic_energy_and_motion": "O 90%; stretches Lu–O and Zr–O"}, {"frequency_cm-1": 360, "symmetry": "A", "area_percent_of_strongest": 55, "kinetic_energy_and_motion": "O 90%; stretches Lu–O"}, {"frequency_cm-1": 363, "symmetry": "A", "area_percent_of_strongest": 16, "kinetic_energy_and_motion": "O 80%, Zr 17%; stretches Lu–O and Zr–O"}, {"frequency_cm-1": 369, "symmetry": "A", "area_percent_of_strongest": 11, "kinetic_energy_and_motion": "O 88%; stretches Zr–O and Lu–O"}, {"frequency_cm-1": 378, "symmetry": "A", "area_percent_of_strongest": 17, "kinetic_energy_and_motion": "O 91%; stretches Lu–O"}, {"frequency_cm-1": 385, "symmetry": "A", "area_percent_of_strongest": 42, "kinetic_energy_and_motion": "O 89%"}, {"frequency_cm-1": 399, "symmetry": "A", "area_percent_of_strongest": 32, "kinetic_energy_and_motion": "O 92%; stretches Lu–O"}, {"frequency_cm-1": 408, "symmetry": "A", "area_percent_of_strongest": 34, "kinetic_energy_and_motion": "O 95%; stretches Lu–O"}, {"frequency_cm-1": 419, "symmetry": "A", "area_percent_of_strongest": 6, "kinetic_energy_and_motion": "O 96%; stretches Lu–O and Zr–O"}, {"frequency_cm-1": 425, "symmetry": "A", "area_percent_of_strongest": 25, "kinetic_energy_and_motion": "O 96%; stretches Lu–O"}, {"frequency_cm-1": 426, "symmetry": "A", "area_percent_of_strongest": 27, "kinetic_energy_and_motion": "O 96%; stretches Lu–O"}, {"frequency_cm-1": 432, "symmetry": "A", "area_percent_of_strongest": 49, "kinetic_energy_and_motion": "O 97%; stretches Lu–O"}, {"frequency_cm-1": 464, "symmetry": "A", "area_percent_of_strongest": 100, "kinetic_energy_and_motion": "O 97%; stretches Lu–O and Zr–O"}, {"frequency_cm-1": 485, "symmetry": "A", "area_percent_of_strongest": 95, "kinetic_energy_and_motion": "O 95%; stretches Zr–O and Lu–O"}, {"frequency_cm-1": 494, "symmetry": "A", "area_percent_of_strongest": 31, "kinetic_energy_and_motion": "O 98%; stretches Lu–O"}, {"frequency_cm-1": 515, "symmetry": "A", "area_percent_of_strongest": 7, "kinetic_energy_and_motion": "O 99%; stretches Zr–O and Lu–O"}, {"frequency_cm-1": 525, "symmetry": "A", "area_percent_of_strongest": 8, "kinetic_energy_and_motion": "O 99%; stretches Lu–O and Zr–O"}, {"frequency_cm-1": 536, "symmetry": "A", "area_percent_of_strongest": 6, "kinetic_energy_and_motion": "O 99%; stretches Zr–O and Lu–O"}, {"frequency_cm-1": 542, "symmetry": "A", "area_percent_of_strongest": 5, "kinetic_energy_and_motion": "O 98%; stretches Zr–O and Lu–O"}, {"frequency_cm-1": 559, "symmetry": "A", "area_percent_of_strongest": 11, "kinetic_energy_and_motion": "O 100%; stretches Zr–O and Lu–O"}, {"frequency_cm-1": 568, "symmetry": "A", "area_percent_of_strongest": 10, "kinetic_energy_and_motion": "O 100%; stretches Zr–O"}, {"frequency_cm-1": 579, "symmetry": "A", "area_percent_of_strongest": 13, "kinetic_energy_and_motion": "O 98%; stretches Lu–O"}, {"frequency_cm-1": 601, "symmetry": "A", "area_percent_of_strongest": 17, "kinetic_energy_and_motion": "O 98%; stretches Lu–O"}, {"frequency_cm-1": 606, "symmetry": "A", "area_percent_of_strongest": 17, "kinetic_energy_and_motion": "O 98%; stretches Lu–O"}, {"frequency_cm-1": 657, "symmetry": "A", "area_percent_of_strongest": 46, "kinetic_energy_and_motion": "O 99%; stretches Lu–O and Zr–O"}, {"frequency_cm-1": 675, "symmetry": "A", "area_percent_of_strongest": 19, "kinetic_energy_and_motion": "O 99%; stretches Zr–O"}, {"frequency_cm-1": 720, "symmetry": "A", "area_percent_of_strongest": 29, "kinetic_energy_and_motion": "O 99%; stretches Zr–O"}], "optical_modes_by_where_symmetry_allows_them": {"Raman and infrared": "54A"}, "mean_electronic_permittivity": 4.33}, "structure": {"cell": {"a": 6.299, "b": 6.316, "c": 6.323, "alpha": 99.11, "beta": 99.59, "gamma": 99.35}, "sites": [["Lu", "1a", 0, 0, 0], ["Lu", "1a", 0.0888, 0.5499, 0.2497], ["Lu", "1a", 0.5334, 0.2961, 0.1751], ["Lu", "1a", 0.7014, 0.8251, 0.469], ["Zr", "1a", 0.2505, 0.0791, 0.5487], ["Zr", "1a", 0.3924, 0.6916, 0.8607], ["Zr", "1a", 0.7807, 0.3843, 0.7216], ["O", "1a", 0.0733, 0.5954, 0.9026], ["O", "1a", 0.2138, 0.256, 0.2942], ["O", "1a", 0.3155, 0.7618, 0.544], ["O", "1a", 0.3358, 0.0069, 0.9359], ["O", "1a", 0.4482, 0.3698, 0.7642], ["O", "1a", 0.4697, 0.6304, 0.1752], ["O", "1a", 0.5707, 0.1211, 0.4586], ["O", "1a", 0.7136, 0.7542, 0.8036], ["O", "1a", 0.817, 0.5025, 0.442], ["O", "1a", 0.8163, 0.2733, 0.0268], ["O", "1a", 0.9744, 0.125, 0.6782], ["O", "1a", 0.9806, 0.8699, 0.2945]], "relaxed_in": "r²SCAN", "starting_structure": "a guess, made by putting other elements into another crystal's structure, and relaxing or resizing it with learned potentials"}, "ground_state": {"method": "r²SCAN", "program": "dft", "energy_above_hull_meV_per_atom": 0, "magnetic_order": "none"}, "notes_on_the_results": {"notes": ["The line at 485 cm⁻¹ is 95% as strong as the strongest, so a small error could make them change places.", "In the vibration at 464 cm⁻¹, with the largest move of an atom taken as 0.1 Å, the first-order changes of length include −0.06 to +0.10 Å for Zr–O (2.06 to 2.43 Å long, and changing most at 2.14) and −0.07 to +0.09 Å for Lu–O (2.16 to 2.53 Å long, and changing most at 2.21)."]}, "run_times": {"this_property": ["r²SCAN DFPT Γ-point phonons, permittivity and Born charges with their ground state (19 atoms, 48 k-points, further k-points of its own for the field's response): 88 s on 16 vCPUs (AMD EPYC).", "r²SCAN DFPT Raman tensors and χ⁽²⁾ with their ground state (19 atoms, 3×3×3 k-mesh, further k-points of its own for the field's response): 3.1 min on 16 vCPUs (AMD EPYC).", "Together these used 73 vCPU-minutes."]}}